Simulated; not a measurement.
{"title": "Diffusion of Ta through TiN, as an interstitial", "series": ["Guests in TiN, between the sites", "Ta in conducting nitrides, between the sites"], "method": "Plane-wave PAW DFT in our DFT code, in a neutral periodic cell of the ideal crystal, of fixed size, at 0 K, with no zero-point energy or spin–orbit coupling. The learned potential PET-OMat-S 1.0 proposed starting structures, and gives none of the values. r²SCAN relaxed them with quicker settings: a 2×2×2 k-mesh, a smearing of 0.2 eV, coarser grids, larger cores for a host's late metals, and plane waves that fade out around 390 eV. r²SCAN's energies are single points at those structures, on a 6×6×6 mesh (interpolated from a coarser one) with that cutoff at 510 eV and a search for lower electronic and magnetic states, and are extrapolated from a smearing of 0.1 eV to none. PBEsol, RPBE and optB86b-vdW gave single points on the coarse mesh, with spin only where r²SCAN has moments and with those structures stretched to each one's own lattice, and take r²SCAN's correction for the mesh. Tantalum has 13 valence electrons.", "search": "The potential found 11 forms and tried 85 paths between them. r²SCAN then made 21 relaxations, screened the saddles that could matter by single points, and made 11 climbing-image elastic bands, from bent starts. No saddle's vibrations were calculated. The search lets the guest push out a host atom that stays near, but adds no other defect to the ideal crystal. This is diffusion through the perfect lattice, while in a real film grain boundaries are often much faster.", "definitions": "The migration barrier is the highest saddle of the lowest path found on which the guest can travel without end, over the defect's lowest form. The highest saddle over the guest's own element is the solution energy plus the barrier. The guest comes from body-centred cubic Ta. A relaxation volume is by how much the defect would swell a free crystal, and directions are on the conventional cell's three axes.", "known_errors": "Interstitials' barriers in compounds haven't been checked against measurements. In tests, a final mesh 1.6 times as dense moved 9 barriers by 0.01 eV on average (0.4% of their size, and 0.03 eV at most), and 21 vacancies' formation energies by 0.03 eV on average (1.4% of their size, and 0.13 eV at most). Cells of twice the size moved 14 barriers by 0.09 eV on average (3.0% of their size, and 0.39 eV at most), and 12 vacancies' formation energies by 0.07 eV on average (2.3% of their size, and 0.29 eV at most). VASP in our DFT code's place moved 7 barriers by 0.01 eV on average (0.3% of their size, and 0.02 eV at most), and 4 vacancies' formation energies by 0.01 eV on average (0.3% of their size, and 0.02 eV at most). The search can miss a lower path or form. Of 53 routes that a test searched again, twice as hard and with other potentials, 4 ended with a saddle or a resting form over 0.1 eV lower, and 2 with one that much higher, by up to 23% of the barrier. ", "doubts": ["Some of these results are doubtful; see the notes after them."], "host": {"name": "TiN", "structure": "rock salt", "space_group": "Fm-3m (225)", "r²SCAN lattice constants, Å": [4.232, 4.232, 4.232], "r²SCAN bulk modulus, GPa": 296, "supercell": "128 sites, at least 11.97 Å from their images", "formation energy, eV per atom": {"r²SCAN": -1.95, "PBEsol": -1.93, "RPBE": -1.52, "optB86b-vdW": -1.94}, "r²SCAN mean Bader charges, e": {"Ti": 1.83, "N": -1.83}, "r²SCAN chemical potentials, in eV from the pure elements'": {"Ti-rich (where N vacancies cost nothing)": {"Ti": -0.89, "N": -3.01}, "N-rich (where Ti vacancies cost nothing)": {"Ti": -3.11, "N": -0.8}}}, "values": {"migration barrier, eV": {"r²SCAN": 2.45, "PBEsol": 2.66, "RPBE": 2.23, "optB86b-vdW": 2.53}, "solution energy, eV": {"r²SCAN": 10.47, "PBEsol": 10.05, "RPBE": 9.73, "optB86b-vdW": 9.92}, "highest saddle over the guest's own element, eV": {"r²SCAN": 12.91, "PBEsol": 12.71, "RPBE": 11.97, "optB86b-vdW": 12.45}, "directions": "That barrier is for travel in all three dimensions.", "agreement": "r²SCAN, PBEsol, RPBE and optB86b-vdW put the migration barrier from 2.23 to 2.66 eV, a spread of 18% of r²SCAN's value."}, "rates": {"about": "Each is log₁₀ of a rate in s⁻¹, as ν exp(−E/kT) with that functional's energy. ν is 4.9 THz, the frequency in a sine-shaped well of the limiting hop's r²SCAN height, length and mass. That leaves out the entropy and the number of equivalent hops, which can add two or more decades, and an error of 0.1 eV is 0.75 decades at 400 °C.", "one interstitial's passages over the highest saddle": {"100 °C": {"r²SCAN": -20.4, "PBEsol": -23.2, "RPBE": -17.5, "optB86b-vdW": -21.5}, "400 °C": {"r²SCAN": -5.6, "PBEsol": -7.2, "RPBE": -4.0, "optB86b-vdW": -6.3}, "800 °C": {"r²SCAN": 1.2, "PBEsol": 0.2, "RPBE": 2.2, "optB86b-vdW": 0.8}}}, "the lowest form, in r²SCAN": {"form": "The guest is on a site of Ti, 0.09 Å from its centre. Empty or shared site: Ti (2.9 Å from the guest). An atom of Ti (3.0 Å from the guest) lies off the sites, 1.92 Å from an atom of N. An atom of Ti (3.0 Å from the guest) lies off the sites, 1.92 Å from an atom of N.", "guest's nearest atoms' distances, Å": {"N": [2.15, 2.15, 2.15, 2.16, 2.18, 2.18]}, "guest's Bader charge, e": 2.06, "guest's Bader volume, Å³": 10.8, "guest's moment, μB": 0.0, "relaxation volume, Å³": 23.5, "atoms around the guest (x y z from it, Å)": "N 2.14 -0.07 -0.06; N -2.14 -0.06 -0.07; N 0.04 -0.31 2.13; N -0.04 2.13 -0.32; N 0.00 -2.18 -0.07; N 0.00 -0.07 -2.18; Ti 2.10 2.06 -0.04; Ti -2.10 -0.04 2.06; Ti -0.57 2.59 1.47; Ti 0.57 1.48 2.60; Ti -2.13 -2.18 -0.06; Ti -0.02 -2.25 2.06; Ti 0.02 2.06 -2.25; Ti 2.13 -0.06 -2.19; Ti -2.12 -0.07 -2.20; Ti 2.12 -2.20 -0.08; Ti 2.28 -0.22 2.04; Ti -2.28 2.04 -0.22; Ti 0.00 -2.20 -2.20"}, "the highest saddle, in r²SCAN": {"on a hop in which": "the guest moves 0.95 Å", "guest's nearest atoms' distances, Å": {"N": [1.94, 1.94, 2.37, 2.37, 2.37, 2.38], "Ti": [2.3, 2.3]}, "guest's Bader charge, e": 1.58, "guest's Bader volume, Å³": 10.6, "guest's moment, μB": 0.0, "relaxation volume, Å³": 28.6, "atoms around the guest (x y z from it, Å)": "N 1.37 -1.37 0.00; N -1.37 1.37 0.00; Ti -1.62 -1.62 0.00; Ti 1.62 1.62 0.00; N 1.02 1.02 1.88; N -1.02 -1.02 -1.88; N -1.03 -1.03 1.88; N 1.03 1.03 -1.88; Ti 1.17 -1.17 2.15; Ti -1.17 1.17 2.15; Ti 1.17 -1.17 -2.16; Ti -1.17 1.17 -2.16"}, "path": {"about": "Energies here are r²SCAN's with the quicker settings, over form A, which is the lowest with the final ones. These hops can be repeated without end, and each round advances the guest by 1.5 Å along [1 -1 0] on average.", "forms": {"A": {"energy, eV": 0.0, "form": "The guest is on a site of Ti, 0.09 Å from its centre. Empty or shared site: Ti (2.9 Å from the guest). An atom of Ti (3.0 Å from the guest) lies off the sites, 1.92 Å from an atom of N. An atom of Ti (3.0 Å from the guest) lies off the sites, 1.92 Å from an atom of N."}, "B": {"energy, eV": -0.02, "form": "The guest is on a site of Ti, 0.05 Å from its centre. An atom of Ti (3.6 Å from the guest) lies off the sites, 1.89 Å from an atom of N."}, "C": {"energy, eV": 0.04, "form": "The guest is on a site of Ti, 0.08 Å from its centre. Empty or shared site: Ti (3.1 Å from the guest). An atom of Ti (2.8 Å from the guest) lies off the sites, 1.86 Å from an atom of N. An atom of Ti (3.7 Å from the guest) lies off the sites, 1.86 Å from an atom of N."}, "D": {"energy, eV": 0.21, "form": "The guest is on a site of Ti, 0.11 Å from its centre. Empty or shared site: Ti (3.1 Å from the guest). An atom of Ti (2.6 Å from the guest) lies off the sites, 1.92 Å from an atom of N. An atom of Ti (4.2 Å from the guest) lies off the sites, 1.91 Å from an atom of N."}, "E": {"energy, eV": 1.6, "form": "The guest lies off the sites, 1.02 Å from the nearest. Empty or shared site: Ti (1.0 Å from the guest). An atom of Ti (2.1 Å from the guest) lies off the sites, 1.86 Å from an atom of N."}}, "hops": [{"from": "A", "to": "B", "in which": "an atom of Ti moves 0.85 Å", "top, eV": 0.12}, {"from": "B", "to": "A", "in which": "an atom of Ti moves 0.85 Å", "top, eV": 0.12}, {"from": "A", "to": "C", "in which": "an atom of Ti moves 0.63 Å and an atom of Ti moves 0.52 Å", "top, eV": 0.19}, {"from": "C", "to": "D", "in which": "an atom of Ti moves 0.68 Å and an atom of Ti moves 0.59 Å", "top, eV": 0.26}, {"from": "D", "to": "E", "in which": "an atom of Ti moves 1.36 Å", "top, eV": 1.62}, {"from": "E", "to": "E", "in which": "the guest moves 0.95 Å", "top, eV": 2.39}, {"from": "E", "to": "D", "in which": "an atom of Ti moves 1.36 Å", "top, eV": 1.62}, {"from": "D", "to": "C", "in which": "an atom of Ti moves 0.68 Å and an atom of Ti moves 0.59 Å", "top, eV": 0.26}, {"from": "C", "to": "A", "in which": "an atom of Ti moves 0.63 Å and an atom of Ti moves 0.52 Å", "top, eV": 0.19}]}, "notes_on_the_results": {"doubts": ["The search stopped with hops still untried that might give a lower path."]}, "run_times": ["r²SCAN relaxation of the perfect supercell, in our DFT code (128 atoms): 56 s on 16 vCPUs (AMD EPYC).", "r²SCAN single points at the full cutoff, on the fine mesh with a search for lower electronic states, and on the coarse mesh, in our DFT code, 4 runs (128 to 129 atoms): 329 to 919 s each on 32 vCPUs (AMD EPYC, Intel Xeon).", "single points in PBEsol, RPBE, optB86b-vdW, in our DFT code, 2 runs (128 to 129 atoms): 128 to 1,734 s each on 8 vCPUs (AMD EPYC).", "relaxations of a reference crystal or molecule in each functional, in our DFT code, 8 runs (1 to 2 atoms): 5 to 13 s each on 8 vCPUs (AMD EPYC).", "a search for forms and paths with the learned potential PET-OMat-S 1.0, which only proposes structures (129 atoms): 1,720 s on 8 vCPUs (Intel Xeon).", "a stretch of the search for the lowest path, which is many r²SCAN relaxations and elastic bands, in our DFT code, 7 runs (129 atoms): 6 to 4,459 s each on 16 vCPUs (AMD EPYC, Intel Xeon)."]}